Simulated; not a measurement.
{"formula": "Ca4Ag5Ge3", "space_group": "Cm", "property": "Bader charges", "method": {"name": "r²SCAN, with Bader's analysis of the density", "program": "our DFT code", "known_error": "In our tests on over 100 crystals, our DFT code's and VASP's mean charges of an element differed by 0.01 e in the median, and by about 0.3 e at most, in perchlorates, where our DFT code's match a calculation with all the electrons."}, "notes": ["Sites are numbered by element in the order of the structure's list, and are given only where an element's atoms differ by 0.05 e or more.", "A Bader charge is not an oxidation state: in a salt it's usually smaller, and in an alloy it also counts how the atoms share the space.", "Our own script averages the atoms' charges, and gives any maximum of the density on a bond between two like atoms of a non-metal or metalloid to those atoms.", "Electrons between the atoms, as in an electride, count as an atom's unless the density has a maximum there."], "structure": {"cell": {"a": 10.708, "b": 4.608, "c": 10.67, "beta": 94.97}, "sites": [["Ca", "2a", 0, 0, 0], ["Ca", "2a", 0.2085, 0, 0.2901], ["Ca", "2a", 0.4985, 0, 0.5037], ["Ca", "2a", 0.704, 0, 0.794], ["Ag", "2a", 0.2007, 0, 0.5856], ["Ag", "2a", 0.4125, 0, 0.7954], ["Ag", "2a", 0.4898, 0, 0.192], ["Ag", "2a", 0.7208, 0, 0.0874], ["Ag", "2a", 0.9139, 0, 0.3036], ["Ge", "2a", 0.2923, 0, 1.0017], ["Ge", "2a", 0.7985, 0, 0.5162], ["Ge", "2a", 0.9851, 0, 0.6991]], "relaxed_in": "r²SCAN", "starting_structure": "a guess, made by putting other elements into another crystal's structure, and relaxing or resizing it with learned potentials"}, "values": {"mean_charges_e": {"Ca": 1.4, "Ag": -0.65, "Ge": -0.78}, "charges_of_unlike_sites_e": {"Ag1": -0.59, "Ag2": -0.6, "Ag3": -0.73, "Ag4": -0.64, "Ag5": -0.68, "Ge1": -0.87, "Ge2": -0.73, "Ge3": -0.75}, "mean_basin_volumes_Å3": {"Ca": 14.3, "Ag": 25.5, "Ge": 25.8}}, "ground_state": {"method": "r²SCAN", "program": "our DFT code", "energy_above_hull_meV_per_atom": 14, "magnetic_order": "none"}, "run_times": {"this_property": ["Our DFT code, r²SCAN single point with Bader charges (12 atoms, 384 k-points): 32 s on 16 vCPUs (AMD EPYC)."]}}